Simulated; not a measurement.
{"formula": "NaCmNb4O12", "space_group": "I4/mmm", "property": "Bader charges", "method": {"name": "r²SCAN, with Bader's analysis of the density", "program": "our DFT code", "known_error": "In our tests on over 100 crystals, our DFT code's and VASP's mean charges of an element differed by 0.01 e in the median, and by about 0.3 e at most, in perchlorates, where our DFT code's match a calculation with all the electrons."}, "notes": ["Sites are numbered by element in the order of the structure's list, and are given only where an element's atoms differ by 0.05 e or more.", "A Bader charge is not an oxidation state: in a salt it's usually smaller, and in an alloy it also counts how the atoms share the space.", "Our own script averages the atoms' charges, and gives any maximum of the density on a bond between two like atoms of a non-metal or metalloid to those atoms.", "The values leave out spin–orbit coupling.", "The remaining notes are on the crystal's structure and ground state.", "Nearly all the compounds of Cm from which the hull is built are copies of like elements' compounds, so a missing competing phase is likelier than usual.", "The gap in r²SCAN is typically 20 to 30% too narrow, by our tests.", "r²SCAN can choose the wrong magnetic order, or give one to a crystal that really has none."], "structure": {"cell": {"a": 5.536, "c": 15.813}, "sites": [["Na", "2a", 0, 0, 0], ["Cm", "2b", 0, 0, 0.5], ["Nb", "8g", 0, 0.5, 0.1289], ["O", "4c", 0, 0.5, 0], ["O", "4d", 0, 0.5, 0.25], ["O", "16m", 0.2432, 0.2432, 0.3864]], "relaxed_in": "r²SCAN", "starting_structure": "a guess, made by putting other elements into another crystal's structure, with its cell estimated from like compounds, by learned potentials and a fit to DFT's volumes"}, "values": {"mean_charges_e": {"Na": 0.91, "Cm": 2.21, "Nb": 2.94, "O": -1.24}, "charges_of_unlike_sites_e": {"O1": -1.3, "O2": -1.16, "O3": -1.24}, "mean_basin_volumes_Å3": {"Na": 8.4, "Cm": 16.4, "Nb": 8.9, "O": 14.6}}, "ground_state": {"method": "r²SCAN", "program": "our DFT code", "energy_above_hull_meV_per_atom": 62, "magnetic_order": "antiferromagnetic"}, "notes_on_the_results": {"notes": ["The basins leave out 3% of the cell, where the density is under 0.001 electrons per bohr³."]}, "run_times": {"this_property": ["Our DFT code, r²SCAN single point with Bader charges (36 atoms, 128 k-points, spin-polarised): 68 s on 16 vCPUs (Intel Xeon)."]}}